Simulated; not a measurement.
{"subject": "Diffusion of N along the coincidence interface of Cu(111) with β-Si3N4(0001)", "series": ["Solutes and the host's own atoms diffusing along the coincidence interface of Cu(111) with β-Si3N4(0001), in which the moving element changes", "Diffusion of N along interfaces of Cu (fcc), in which the liner or cap changes"], "method": "Plane-wave PAW r²SCAN, at a cutoff of 510 eV, with no spin–orbit coupling, zero-point energy, tunnelling or entropy. The periodic cell has 116 sites and one defect, 7.6 Å from its images. Its size is fixed, as are the atoms at its second interface, 14.0 Å away through the Cu and 11.9 Å on the other side. The perfect crystal's cell has 108 sites, and meshes that are about as dense. A learned potential proposed the defect's forms and the hops between them, some of several atoms at once, from 4.5 Å into the Cu, where heights are negative, to 1.0 Å beyond the interface. The guest wasn't tried on the sites of the Si3N4 or inside that, where it may lie lower. An optimiser of ours then relaxed on r²SCAN's forces the forms that might be lowest, and the forms and saddles of the lowest routes, aiming at 0.03 eV/Å, on 6 k-points and with a Gaussian smearing of 0.25 eV. Those runs had no spin. Hops in which atoms pass from site to site in a ring round the cell were left out. Each relaxed hop was traced from end to end, in steps that move no atom by more than about 1 Å, so a short one may have no points but its ends and its top. No frequencies were calculated. Each energy is a single point on 42 k-points, with a search for lower electronic states, extrapolated from a smearing of 0.15 eV. There the program solves a few k-points and interpolates to the rest, and the search's trials take a coarser mesh. The other methods are such single points on r²SCAN's deciding structures, on 42 k-points, scaled to their own volume of Cu: PBEsol (480 eV, lengths × 0.9964) and RPBE (480 eV, lengths × 1.0269). Lengths, charges and moments are r²SCAN's. A route is a chain of hops that carries N on without end, at least partly along the named direction, and its migration barrier is its highest point over that defect's lowest form. Each activation energy counts from the lowest state in its own cell, so where the interface binds the mover it can have a higher one than the crystal and still carry more. An activation energy adds the cost of forming that defect from the lowest state of N in the same cell, with the host's atoms taken from or given to the perfect crystal. N was made to travel only as an interstitial.", "known_errors": "In random cases without a gap, a second search, twice as hard and on another potential, changed the easiest direction's value by 0.03 eV on average (2% of the mean value), and by over 0.1 eV in 4 of 32, and the other direction's by 0.02 eV on average (1% of the mean value), and by over 0.1 eV in 3 of 32. In tests, mostly of metals' grain boundaries, a new search in a cell of about twice the area changed the easiest direction's value by 0.15 eV on average (8% of the mean value), and by over 0.1 eV in 7 of 12, and the other direction's by 0.13 eV on average (6% of the mean value), and by over 0.1 eV in 3 of 11. One ordered boundary or interface at 0 K isn't a real one, which is more disordered and has many routes.", "lab_check": "This sort missed its lab check, of activation energies along wires' interfaces. Differences between liners or caps were off by 0.39 eV, or 128% of their measured size. Real liners and caps are often amorphous, and ours are crystals.", "clean_interface": {"method": "r²SCAN", "surface_cells_of_wire_and_partner": [9, 1], "angle_between_their_shortest_lattice_vectors_deg": 0.0, "wire_strain_percent": 0, "partner_principal_strains_percent": [-0.3, -0.3], "wire_thickness_A": 14.0, "partner_thickness_A": 11.8, "wire_atoms_in_a_full_layer": 9, "wire_atoms_added_at_the_interface": -3, "wires_outer_layers": [{"atoms": 6, "spacing_from_the_partners_first_layer_A": 1.36}], "pairs_across_the_interface": {"Cu-N": {"shortest_A": 2.0, "within_2.44_A": {"pairs_per_nm2": 12.0, "mean_A": 2.01}}, "Cu-Si": {"shortest_A": 2.43, "within_2.92_A": {"pairs_per_nm2": 12.0, "mean_A": 2.51}}}, "work_of_parting_one_layer_within_the_wire_J_m2": 2.68, "found_by": "learned potentials' searches over translations and the number of the wire's atoms, with the lowest forms relaxed in r²SCAN. The orientation and termination were chosen, and the interface was kept sharp."}, "doubts": ["Some of these results are doubtful; see the notes after them."], "in_the_perfect_crystal": [{"defect": "N on a site", "searched": {"PET-MAD": {"starts": 5, "forms": 1}, "r²SCAN": {"forms": 1}}, "forms": [{"form": "A", "N": {"neighbours_A": {"Cu": [1.88, 1.89, 1.89, 1.89, 1.98]}, "next_atom_beyond_those_A": 3.03, "Voronoi_volume_A3": 9.6, "from_the_nearest_Cu_site_A": 1.63, "Bader_charge_e": -1.16}, "over_the_lowest_form_eV": {"r²SCAN": 0.0}}], "lowest_form_over_the_lowest_state_of_N_here_eV": {"r²SCAN": 0.8, "PBEsol": 0.87, "RPBE": 0.69}}, {"defect": "N as an interstitial", "searched": {"PET-MAD": {"starts": 23, "forms": 2, "paths": 8}, "r²SCAN": {"forms": 2, "paths": 1, "further_tops_looked_at": 3}}, "forms": [{"form": "A", "N": {"neighbours_A": {"Cu": [1.91, 1.91, 1.91, 1.91, 1.91, 1.92]}, "next_atom_beyond_those_A": 3.14, "Voronoi_volume_A3": 7.0, "Bader_charge_e": -1.26}, "over_the_lowest_form_eV": {"r²SCAN": 0.0}}, {"form": "B", "N": {"neighbours_A": {"Cu": [1.81, 1.81, 1.81, 1.82]}, "next_atom_beyond_those_A": 2.98, "Voronoi_volume_A3": 8.7, "Bader_charge_e": -1.09}, "over_the_lowest_form_eV": {"r²SCAN": 1.08}}], "lowest_form_over_the_lowest_state_of_N_here_eV": {"r²SCAN": 0.0, "PBEsol": 0.0, "RPBE": 0.0}, "main_hops": [{"hop": 1, "between_forms": ["A", "B"], "atoms_that_move_A": [["N", 1.55]], "N_at_the_top": {"neighbours_A": {"Cu": [1.81, 1.81, 1.81, 1.82]}, "next_atom_beyond_those_A": 2.98, "Voronoi_volume_A3": 8.7, "Bader_charge_e": -1.09}, "top": "Its higher end, as no barrier was found between the two.", "top_over_its_two_ends_eV": {"r²SCAN": [1.08, 0.0]}, "top_over_the_lowest_form_eV": {"r²SCAN": 1.08}}], "lowest_route_in_any_direction": {"hops_in_a_repeat": 2, "repeat_A": 2.53, "highest_hop": 1, "migration_barrier_eV": {"r²SCAN": 1.08, "PBEsol": 1.08, "RPBE": 0.86}}}], "at_the_interface": [{"defect": "N on a site", "searched": {"PET-MAD": {"starts": 21, "forms": 5}, "r²SCAN": {"forms": 2}}, "forms": [{"form": "A", "N": {"height_A": -1.02, "neighbours_A": {"Si": [1.74], "Cu": [1.93, 1.96, 2.02]}, "next_atom_beyond_those_A": 2.62, "Voronoi_volume_A3": 11.2, "from_the_nearest_Cu_site_A": 1.5, "Bader_charge_e": -1.64}, "over_the_lowest_form_eV": {"r²SCAN": 0.0}}, {"form": "B", "N": {"height_A": -1.03, "neighbours_A": {"Si": [1.75], "Cu": [1.94, 1.94, 2.04]}, "next_atom_beyond_those_A": 2.53, "Voronoi_volume_A3": 10.7, "from_the_nearest_Cu_site_A": 1.54, "Bader_charge_e": -1.64}, "over_the_lowest_form_eV": {"r²SCAN": 0.07}}], "lowest_form_over_the_lowest_state_of_N_here_eV": {"r²SCAN": 0.57, "PBEsol": 0.58, "RPBE": 0.48}}, {"defect": "N as an interstitial", "searched": {"PET-MAD": {"starts": 111, "forms": 18, "paths": 121}, "r²SCAN": {"forms": 3, "paths": 3, "further_tops_looked_at": 3}}, "forms": [{"form": "A", "N": {"height_A": -0.93, "neighbours_A": {"Si": [1.74], "Cu": [1.94, 1.95, 2.11, 2.11]}, "next_atom_beyond_those_A": 2.72, "Voronoi_volume_A3": 9.3, "Bader_charge_e": -1.66}, "over_the_lowest_form_eV": {"r²SCAN": 0.0}}, {"form": "B", "N": {"height_A": -1.58, "neighbours_A": {"Cu": [1.93, 1.94, 1.94, 1.95, 1.95, 1.95]}, "next_atom_beyond_those_A": 3.09, "Voronoi_volume_A3": 7.5, "Bader_charge_e": -1.28}, "over_the_lowest_form_eV": {"r²SCAN": 1.56}}, {"form": "C", "N": {"height_A": -1.72, "neighbours_A": {"Cu": [1.9, 1.9, 1.91, 1.92, 1.92, 1.92]}, "next_atom_beyond_those_A": 3.13, "Voronoi_volume_A3": 7.0, "Bader_charge_e": -1.32}, "over_the_lowest_form_eV": {"r²SCAN": 1.59}}], "lowest_form_over_the_lowest_state_of_N_here_eV": {"r²SCAN": 0.0, "PBEsol": 0.0, "RPBE": 0.0}, "main_hops": [{"hop": 1, "between_forms": ["A", "B"], "atoms_that_move_A": [["N", 3.01]], "N_at_the_top": {"height_A": -1.85, "neighbours_A": {"Cu": [1.75, 1.81, 1.87, 1.99, 2.09]}, "next_atom_beyond_those_A": 2.62, "Voronoi_volume_A3": 8.1, "Bader_charge_e": -1.19}, "top_over_its_two_ends_eV": {"r²SCAN": [2.17, 0.62]}, "top_over_the_lowest_form_eV": {"r²SCAN": 2.17}}, {"hop": 2, "between_forms": ["A", "C"], "atoms_that_move_A": [["N", 2.6]], "N_at_the_top": {"height_A": -1.76, "neighbours_A": {"Cu": [1.77, 1.81, 1.9, 1.96, 2.11]}, "next_atom_beyond_those_A": 2.74, "Voronoi_volume_A3": 8.6, "Bader_charge_e": -1.19}, "top_over_its_two_ends_eV": {"r²SCAN": [2.37, 0.78]}, "top_over_the_lowest_form_eV": {"r²SCAN": 2.37}}], "lowest_route_along_[-101]": {"highest_hop": 2, "migration_barrier_eV": {"r²SCAN": 2.37, "PBEsol": 2.28, "RPBE": 1.96}}, "lowest_route_along_[1-21]": {"highest_hop": 2, "migration_barrier_eV": {"r²SCAN": 2.37, "PBEsol": 2.28, "RPBE": 1.96}}}], "result": {"in the perfect crystal": {"carried_in_r²SCAN_by": "N as an interstitial", "activation_energy_eV": {"r²SCAN": 1.08, "PBEsol": 1.08, "RPBE": 0.86}}, "along [-101]": {"carried_in_r²SCAN_by": "N as an interstitial", "activation_energy_eV": {"r²SCAN": 2.37, "PBEsol": 2.28, "RPBE": 1.96}}, "along [1-21]": {"carried_in_r²SCAN_by": "N as an interstitial", "activation_energy_eV": {"r²SCAN": 2.37, "PBEsol": 2.28, "RPBE": 1.96}}, "segregation_energy_eV_negative_if_bound": {"r²SCAN": -1.94, "PBEsol": -1.73, "RPBE": -1.75}, "easiest_top_over_the_lowest_state_in_the_perfect_crystal_eV": {"r²SCAN": 0.43, "PBEsol": 0.55, "RPBE": 0.2}, "easiest_direction_less_the_perfect_crystal_eV": {"r²SCAN": 1.29, "PBEsol": 1.2, "RPBE": 1.1}, "agreement": "The methods agree on the sign. In r²SCAN, PBEsol and RPBE the activation energy is higher along the interface. They span 0.19 eV, or 15% of the largest.", "with_the_segregation_energy_counted": {"about": "That difference plus the segregation energy is the change in the activation energy of the flux of N, while it's dilute and in equilibrium with the perfect crystal. A strongly bound one soon fills its sites, and then gains less.", "easiest_direction_less_the_perfect_crystal_eV": {"r²SCAN": -0.65, "PBEsol": -0.53, "RPBE": -0.66}, "agreement": "The methods agree on the sign. In r²SCAN, PBEsol and RPBE that flux has a lower activation energy along the interface. They span 0.13 eV, or 20% of the largest."}, "log10_rates": {"about": "The common logarithm of (kT/h) exp(−E/kT), per second, with that activation energy as E. The prefactor is assumed, and entropies and correlation are left out, so it may be off by a few powers of ten.", "at_100_C": {"easiest direction": {"r²SCAN": -19.1, "PBEsol": -17.9, "RPBE": -13.6, "spread": 5.5}, "perfect crystal": {"r²SCAN": -1.7, "PBEsol": -1.7, "RPBE": 1.3, "spread": 3.0}}, "at_400_C": {"easiest direction": {"r²SCAN": -4.6, "PBEsol": -3.9, "RPBE": -1.5, "spread": 3.1}, "perfect crystal": {"r²SCAN": 5.1, "PBEsol": 5.1, "RPBE": 6.7, "spread": 1.6}}}}, "structures": {"of": "N as an interstitial, at the interface, relaxed in r²SCAN", "cell_A": [[7.5849, 0.0, 0.0], [-3.7924, 6.5687, 0.0], [0.0, 0.0, 25.8632]], "interface_at_z_A": 12.93, "symbols": "Cu Cu Cu Cu Cu Cu Cu Cu Cu Si Si Si N N N N Si Si Si N N N N Cu Cu Cu Cu Cu Cu Cu Cu Cu Cu Cu Cu Cu Cu Cu Cu Cu Cu Cu Cu Cu Cu Cu Cu Cu Cu Cu Cu Cu Cu Cu Cu Cu Cu Cu Cu Cu Cu Cu Cu Cu Cu Cu Cu Cu Cu Cu Cu Cu Cu Cu Si Si Si N N N N Si Si Si N N N N Si Si Si N N N N Si Si Si N N N N Si Si Si N N N N Si Si Si N N N N N", "lowest_form_A": [[2.53, 3.04, 25.83], [1.3, 5.21, 25.47], [3.7, 0.68, 25.83], [5.16, 2.87, 25.83], [3.75, 5.14, 25.85], [6.37, 0.77, 25.85], [0.07, 2.86, 25.47], [-1.35, 5.09, 25.47], [1.28, 0.68, 25.85], [0.22, 2.67, 22.4], [1.38, 5.42, 22.4], [-1.58, 5.06, 22.4], [0.01, 4.39, 22.44], [6.22, 1.98, 22.35], [2.78, 4.4, 22.35], [2.4, 0.21, 22.35], [3.6, 3.95, 23.8], [2.38, 1.15, 23.8], [5.42, 1.49, 23.8], [3.8, 2.2, 23.8], [-2.41, 4.61, 23.84], [1.02, 2.18, 23.84], [1.41, 6.37, 23.84], [3.8, 2.17, 1.99], [2.5, 4.39, 1.98], [1.27, 6.54, 1.94], [-1.21, 2.19, 1.97], [-2.51, 4.36, 1.95], [0.01, -0.01, 2.01], [1.27, 2.18, 1.95], [0.01, 4.36, 1.67], [-1.26, 6.5, 1.96], [5.08, 1.42, 4.01], [3.8, 3.62, 4.02], [2.53, 5.8, 4.03], [0.02, 1.43, 4.04], [-1.24, 3.62, 3.99], [-2.52, 5.79, 4.04], [2.53, 1.41, 4.02], [1.26, 3.62, 3.99], [0.02, 5.77, 3.97], [0.02, 2.86, 6.1], [-1.24, 5.04, 6.07], [1.27, 0.67, 6.1], [2.53, 2.86, 6.07], [1.27, 5.04, 6.08], [3.81, 0.66, 6.05], [5.08, 2.86, 6.05], [3.8, 5.06, 6.1], [6.34, 0.67, 6.09], [1.28, 2.11, 8.18], [0.03, 4.29, 8.16], [2.54, -0.08, 8.12], [3.81, 2.1, 8.09], [2.53, 4.29, 8.19], [5.08, -0.08, 8.12], [6.34, 2.09, 8.16], [-2.51, 4.3, 8.1], [0.0, -0.06, 8.19], [2.61, 1.35, 10.16], [1.23, 3.55, 10.31], [0.02, 5.73, 10.17], [5.07, 1.34, 10.2], [3.85, 3.53, 10.15], [2.52, 5.72, 10.24], [0.0, 1.38, 10.33], [-1.26, 3.57, 10.15], [-2.5, 5.72, 10.15], [2.71, 2.89, 12.22], [6.28, 0.47, 12.27], [5.15, 2.8, 12.21], [3.99, 4.94, 12.23], [1.3, 0.45, 12.19], [3.86, 0.55, 12.23], [0.18, 2.71, 13.56], [1.35, 5.46, 13.65], [-1.64, 5.09, 13.65], [-0.05, 4.42, 13.54], [6.22, 1.97, 13.64], [2.71, 4.39, 13.66], [2.52, 0.2, 13.7], [3.57, 3.94, 15.09], [2.41, 1.2, 15.08], [5.38, 1.53, 15.08], [3.8, 2.23, 15.03], [-2.44, 4.64, 15.12], [1.0, 2.21, 15.04], [1.4, 6.38, 15.13], [0.2, 2.68, 16.52], [1.38, 5.43, 16.57], [-1.59, 5.1, 16.56], [-0.01, 4.4, 16.52], [6.2, 1.98, 16.54], [2.78, 4.41, 16.56], [2.38, 0.26, 16.55], [3.6, 3.92, 18.01], [2.41, 1.19, 18.0], [5.38, 1.52, 18.0], [3.8, 2.21, 18.0], [-2.41, 4.64, 18.01], [1.0, 2.2, 17.99], [1.41, 6.37, 18.02], [0.2, 2.68, 19.46], [1.39, 5.43, 19.47], [-1.58, 5.08, 19.47], [0.0, 4.4, 19.47], [6.21, 1.97, 19.46], [2.79, 4.41, 19.46], [2.38, 0.24, 19.46], [3.6, 3.92, 20.91], [2.41, 1.18, 20.91], [5.38, 1.51, 20.91], [3.8, 2.2, 20.93], [-2.4, 4.62, 20.92], [1.01, 2.19, 20.92], [1.41, 6.36, 20.93], [0.86, 2.34, 12.0]], "top_of_the_easiest_route_A": [[2.53, 3.04, 25.83], [1.3, 5.21, 25.47], [3.7, 0.68, 25.83], [5.16, 2.87, 25.83], [3.75, 5.14, 25.85], [6.37, 0.77, 25.85], [0.07, 2.86, 25.47], [-1.35, 5.09, 25.47], [1.28, 0.68, 25.85], [0.22, 2.67, 22.4], [1.38, 5.42, 22.4], [-1.58, 5.06, 22.4], [0.01, 4.39, 22.44], [6.22, 1.98, 22.35], [2.78, 4.4, 22.35], [2.4, 0.21, 22.35], [3.6, 3.95, 23.8], [2.38, 1.15, 23.8], [5.42, 1.49, 23.8], [3.8, 2.2, 23.8], [-2.41, 4.61, 23.84], [1.02, 2.18, 23.84], [1.41, 6.37, 23.84], [3.7, 2.23, 1.96], [2.39, 4.46, 1.92], [1.17, 6.61, 1.94], [-1.31, 2.24, 1.96], [-2.6, 4.41, 1.94], [-0.08, 0.04, 2.0], [1.17, 2.25, 1.92], [-0.09, 4.42, 1.66], [-1.35, 6.56, 1.96], [4.89, 1.54, 3.98], [3.59, 3.74, 3.95], [2.34, 5.92, 3.99], [-0.17, 1.54, 4.0], [-1.43, 3.74, 3.96], [-2.69, 5.91, 4.01], [2.35, 1.54, 3.98], [1.06, 3.74, 3.93], [-0.17, 5.9, 3.97], [-0.26, 3.04, 6.03], [-1.52, 5.21, 6.05], [1.0, 0.84, 6.04], [2.25, 3.04, 6.01], [1.0, 5.22, 6.05], [3.54, 0.84, 6.02], [4.76, 3.05, 5.98], [3.52, 5.22, 6.02], [6.05, 0.84, 6.02], [0.93, 2.34, 8.07], [-0.34, 4.5, 8.13], [2.19, 0.14, 8.08], [3.42, 2.31, 8.08], [2.19, 4.52, 8.11], [4.72, 0.15, 8.11], [5.9, 2.37, 7.99], [-2.89, 4.54, 8.06], [-0.37, 0.15, 8.05], [2.1, 1.62, 10.22], [0.87, 3.81, 10.17], [-0.39, 5.99, 10.12], [4.59, 1.62, 10.19], [3.4, 3.77, 10.14], [2.07, 5.93, 10.18], [-0.6, 1.82, 9.95], [-1.72, 3.92, 10.14], [-2.95, 5.98, 10.07], [2.61, 2.89, 12.3], [6.34, 0.48, 12.22], [5.33, 2.85, 12.26], [4.18, 4.93, 12.23], [1.48, 0.69, 12.52], [3.97, 0.55, 12.28], [0.45, 2.6, 13.7], [1.52, 5.43, 13.61], [-1.47, 4.92, 13.66], [0.18, 4.3, 13.5], [6.44, 1.95, 13.67], [2.87, 4.33, 13.66], [2.69, 0.05, 13.78], [3.71, 3.86, 15.1], [2.59, 1.09, 15.16], [5.55, 1.47, 15.08], [3.95, 2.15, 15.02], [-2.29, 4.54, 15.15], [1.19, 2.12, 15.2], [1.55, 6.32, 15.12], [0.32, 2.63, 16.6], [1.5, 5.37, 16.56], [-1.47, 5.02, 16.6], [0.12, 4.34, 16.54], [6.32, 1.92, 16.57], [2.9, 4.35, 16.56], [2.52, 0.17, 16.62], [3.68, 3.88, 18.02], [2.5, 1.14, 18.05], [5.46, 1.48, 18.0], [3.88, 2.16, 18.01], [-2.33, 4.58, 18.03], [1.1, 2.15, 18.06], [1.5, 6.33, 18.01], [0.26, 2.65, 19.49], [1.44, 5.4, 19.47], [-1.53, 5.05, 19.5], [0.06, 4.37, 19.48], [6.26, 1.94, 19.47], [2.84, 4.38, 19.46], [2.44, 0.2, 19.49], [3.62, 3.9, 20.92], [2.44, 1.17, 20.92], [5.41, 1.5, 20.91], [3.82, 2.19, 20.94], [-2.38, 4.6, 20.93], [1.04, 2.18, 20.95], [1.44, 6.35, 20.92], [0.36, 0.88, 11.17]]}, "notes_on_the_results": {"doubts": ["For N as an interstitial, at the interface: at its highest point in either direction the two sides have sheared by 0.6 Å, which one defect couldn't do to a wide interface, so that barrier may depend on the cell's width."]}, "run_times": ["search for forms and paths on the learned potential PET-MAD, 13 runs (108 to 117 atoms): 2 to 440 s each on 8 vCPUs (AMD EPYC, Intel Xeon).", "search for forms and paths on the learned potential PET-MAD (117 atoms): 1,608 s on 16 vCPUs (AMD EPYC).", "force constants on the learned potential PET-MAD, from which DFT's optimiser starts, 5 runs (116 to 117 atoms): 34 to 64 s each on 8 vCPUs (AMD EPYC, Intel Xeon).", "r²SCAN relaxations of forms, paths and saddles in the DFT code, 7 runs (116 to 117 atoms): 10 to 55 s each on one H100.", "r²SCAN single point, with a search for lower electronic states, in the DFT code, 6 runs (108 to 116 atoms): 30 to 62 s each on one H100.", "PBEsol stresses of the perfect crystal, for its lattice, in the DFT code (1 atoms): 4 s on 16 vCPUs (AMD EPYC).", "PBEsol single point, with a search for lower electronic states, in the DFT code, 7 runs (108 to 117 atoms): 20 to 26 s each on one H100.", "RPBE stresses of the perfect crystal, for its lattice, in the DFT code (1 atoms): 5 s on 16 vCPUs (AMD EPYC).", "RPBE single point, with a search for lower electronic states, in the DFT code, 7 runs (108 to 117 atoms): 19 to 27 s each on one H100.", "r²SCAN single point, with a search for lower electronic states, in the DFT code, 6 runs (108 to 117 atoms): 481 to 687 s each on 16 vCPUs (AMD EPYC, AMD EPYC 9755, Intel Xeon 6975P-C).", "r²SCAN single point, with a search for lower electronic states, in the DFT code (116 atoms): 39 s on one H200.", "PBEsol single point, with a search for lower electronic states, in the DFT code (116 atoms): 24 s on one H200.", "RPBE single point, with a search for lower electronic states, in the DFT code (116 atoms): 19 s on one H200.", "r²SCAN relaxations of forms, paths and saddles in the DFT code, 5 runs (108 to 109 atoms): 190 to 2,265 s each on 8 vCPUs (AMD EPYC 9755)."]}